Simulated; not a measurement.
{"formula": "Y4Se7S", "space_group": "P1", "property": "second-order optical susceptibility", "method": {"name": "r²SCAN perturbation theory to third order, for the electrons at low frequency with the ions held", "program": "The DFT code, with our own scripts for the figures over directions", "known_error": "The error of these figures isn't known, since our tests against measurement counted no such run."}, "notes": ["The response has local fields but no excitons, and keeps r²SCAN's own gap, which is about 0.4 eV on its k-mesh, though a mesh can miss the band edges."], "caution": "Some of these results are doubtful; see the notes after them.", "structure": {"cell": {"a": 4.058, "b": 8.234, "c": 8.212, "alpha": 90.2, "beta": 90.03, "gamma": 89.95}, "sites": [["Y", "1a", 0, 0, 0], ["Y", "1a", 0.048, 0.4998, 0.0102], ["Y", "1a", 0.4837, 0.7602, 0.56], ["Y", "1a", 0.5585, 0.2475, 0.5589], ["Se", "1a", 0.0297, 0.5008, 0.6534], ["Se", "1a", 0.0865, 0.2452, 0.2865], ["Se", "1a", 0.4632, 0.0058, 0.2798], ["Se", "1a", 0.5132, 0.753, 0.9127], ["Se", "1a", 0.5291, 0.2503, 0.9126], ["Se", "1a", 0.578, 0.5081, 0.282], ["Se", "1a", 0.9532, 0.7476, 0.2858], ["S", "1a", 0.0103, 0.0001, 0.6514]], "relaxed_in": "r²SCAN", "starting_structure": "a guess, made by putting other elements into another crystal's structure, and relaxing or resizing it with learned potentials"}, "values": {"powder_d_pm_per_V": null, "largest_d_with_pump_and_harmonic_polarised_alike_pm_per_V": null}, "ground_state": {"method": "r²SCAN", "program": "dft", "energy_above_hull_meV_per_atom": 34, "magnetic_order": "none"}, "notes_on_the_results": {"notes": ["This run failed a check, so its figures are only in these notes, as calculated, and aren't given as values. In r²SCAN the gap is only 0.16 eV, under our limit of 0.3 eV, below which a response of third order may be far off.", "d = χ⁽²⁾/2 in pm/V, with x, y and z along a, b and c: d₁₁ = +35.8, d₁₆ = +17.7, d₂₂ = −11.1, d₃₂ = −3.71, d₃₃ = +2.99, d₁₄ = +2.77, d₃₁ = −1.94, d₁₃ = +1.69, d₁₂ = +1.03, d₂₃ = −0.32, and symmetry gives the rest.", "Kurtz and Perry's root mean square over orientations, as for a powder, is 19.7 pm/V. With the pump and its harmonic polarised alike, d reaches 45.7 pm/V, at θ = 89° from z and φ = −161° from x.", "The electrons' refractive index at low frequency is 2.880 for light polarised along c; 3.805 along a; 4.399 along b (x lies along a, and z is normal to a and b). Miller's ratio, the powder's d over the cube of the mean susceptibility of 13.0, is 0.009 pm/V. The run bounds its own numerical error at 0.14 pm/V in an entry of d.", "The remaining notes are on the crystal's structure and ground state.", "In r²SCAN, a gap as narrow as this crystal's is often half the real one, or less."]}, "run_times": {"this_property": ["r²SCAN DFPT Raman tensors and χ⁽²⁾ with their ground state (12 atoms, 54 k-points, 385-point k-mesh for the density and further k-points of its own for the field's response): 1.8 h on 16 vCPUs (Intel Xeon)."]}}